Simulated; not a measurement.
{"series": "Reactions with N2H4 in the gas: protolysis, by its H–NH2NH, at a precursor's N(CH3)2", "what_changes": "the precursor, which may be a fragment of one or the product of its earlier exchanges, and may never have been made", "about": "These values are gathered from the members' own records, and the series may have further members that aren't given here. A pair of members is compared in the methods that have both. The methods disagree on it if two put it in opposite orders, each by more than any stated margin, and it's otherwise too close to tell if one is within that margin. Signs are counted likewise. A percentage is null where the mean size is within the margin. Agreement between methods doesn't show that they're right.", "quantities": [{"quantity": "the reaction's enthalpy at 298 K, in kJ/mol", "methods_and_checks": ["Single points in def2-TZVPD in PySCF, on ωB97X-D3(BJ) structures (or in a few cases ωB97X-V's) that the learned potential OrbMol-v2 proposed, with harmonic thermal terms. Each is one reaction of free molecules in the gas, which was listed by rule, and the pair may react faster in another way. Against measurements on small molecules, ωB97M-V missed three of our five marks. Its reaction enthalpies are off by 7 kJ/mol on average (8%) in 27 cases with no transition metal, which passed, and by 20 (24%) in 14 with one, which missed. Its 16 rates of abstraction are off threefold on average, which passed. Its 12 other rates are off twentyfold, and their changes between like cases by 106%, which missed. The worst are its only two of transition metals: Ti(NMe2)4 with NH3 is ten million times too slow, for no known reason, and Fe(CO)4 with H2, which changes spin, 20,000 times too fast. Its 20 activation energies are off by 7 kJ/mol (42%), which missed. In that order CCSD(T), which lacks that Ti case, is off by 6%, 16%, elevenfold, eightfold and 21%. Four more cases have no calculated rate. Nearly all the rates are of silanes and germanes, and none is of Mo, W, Ru, Rh or Ir, nor of an exchange between centres, a silylation, an addition to an oxo or a transfer of O."], "members": [{"member": "Al(N(CH3)2)3 + N2H4 → Al(N(CH3)2)2(NH2NH) + HN(CH3)2", "note": "Its own record has doubts.", "ωB97M-V": 2.5, "PW6B95-D3(BJ)": 1.4, "PBE0-D3(BJ)": 2.8, "r²SCAN-D4": -0.7}, {"member": "Hf(N(CH3)2)3Cp + N2H4 → Hf(N(CH3)2)2(NH2NH)Cp + HN(CH3)2 (Cp is cyclopentadienyl, C5H5)", "ωB97M-V": -25.3, "PW6B95-D3(BJ)": -25.5, "PBE0-D3(BJ)": -22.1, "r²SCAN-D4": -24.8}, {"member": "Hf(N(CH3)2)4 + N2H4 → Hf(N(CH3)2)3(NH2NH) + HN(CH3)2", "note": "Its own record has doubts.", "ωB97M-V": -29.1, "PW6B95-D3(BJ)": -27.1, "PBE0-D3(BJ)": -24.3, "r²SCAN-D4": -27.6}, {"member": "Mo((CH3)3CN)2(N(CH3)2)2 + N2H4 → Mo((CH3)3CN)2(N(CH3)2)(NH2NH) + HN(CH3)2", "ωB97M-V": 2.7, "PW6B95-D3(BJ)": 3.1, "PBE0-D3(BJ)": 3.0, "r²SCAN-D4": -0.7}, {"member": "Mo(N(CH3)2)4 + N2H4 → Mo(N(CH3)2)3(NH2NH) + HN(CH3)2", "ωB97M-V": -2.3, "PW6B95-D3(BJ)": -2.3, "PBE0-D3(BJ)": 4.0, "r²SCAN-D4": 0.6}, {"member": "Nb((CH3)3CN)(N(CH3)2)3 + N2H4 → Nb((CH3)3CN)(N(CH3)2)2(NH2NH) + HN(CH3)2", "ωB97M-V": -24.2, "PW6B95-D3(BJ)": -22.4, "PBE0-D3(BJ)": -20.7, "r²SCAN-D4": -22.6}, {"member": "Nb(N(CH3)2)5 + N2H4 → Nb(N(CH3)2)4(NH2NH) + HN(CH3)2", "ωB97M-V": -20.2, "PW6B95-D3(BJ)": -16.2, "PBE0-D3(BJ)": -20.5, "r²SCAN-D4": -22.8}, {"member": "Sb(N(CH3)2)3 + N2H4 → Sb(N(CH3)2)2(NH2NH) + HN(CH3)2", "note": "Its own record has doubts.", "ωB97M-V": 0.4, "PW6B95-D3(BJ)": 2.8, "PBE0-D3(BJ)": 1.3, "r²SCAN-D4": -0.8}, {"member": "Sc(N(CH3)2)3 + N2H4 → Sc(N(CH3)2)2(NH2NH) + HN(CH3)2", "note": "Its own record has doubts.", "ωB97M-V": -52.2, "PW6B95-D3(BJ)": -50.6, "PBE0-D3(BJ)": -48.2, "r²SCAN-D4": -50.6}, {"member": "Si(CH3)3(N(CH3)2) + N2H4 → Si(CH3)3(NHNH2) + HN(CH3)2", "ωB97M-V": -2.2, "PW6B95-D3(BJ)": -2.5, "PBE0-D3(BJ)": -2.2, "r²SCAN-D4": -3.6}, {"member": "SiH(N(CH3)2)3 + N2H4 → SiH(N(CH3)2)2(NHNH2) + HN(CH3)2", "ωB97M-V": 3.1, "PW6B95-D3(BJ)": -0.1, "PBE0-D3(BJ)": 2.5, "r²SCAN-D4": 0.8}, {"member": "SiH3N(CH3)2 + N2H4 → SiH3NHNH2 + HN(CH3)2", "ωB97M-V": 1.4, "PW6B95-D3(BJ)": 1.6, "PBE0-D3(BJ)": 1.9, "r²SCAN-D4": 0.9}, {"member": "Sn(N(CH3)2)4 + N2H4 → Sn(N(CH3)2)3(NH2NH) + HN(CH3)2", "ωB97M-V": 3.5, "PW6B95-D3(BJ)": 4.8, "PBE0-D3(BJ)": 3.2, "r²SCAN-D4": 1.9}, {"member": "Ta((CH3)3CN)(N(CH3)2)3 + N2H4 → Ta((CH3)3CN)(N(CH3)2)2(NH2NH) + HN(CH3)2", "ωB97M-V": -25.2, "PW6B95-D3(BJ)": -23.4, "PBE0-D3(BJ)": -21.9, "r²SCAN-D4": -24.1}, {"member": "Ta(N(CH3)2)5 + N2H4 → Ta(N(CH3)2)4(NH2NH) + HN(CH3)2", "ωB97M-V": -20.2, "PW6B95-D3(BJ)": -16.5, "PBE0-D3(BJ)": -20.5, "r²SCAN-D4": -22.8}, {"member": "Ti(N(CH3)2)2Cl2 + N2H4 → Ti(N(CH3)2)(NH2NH)Cl2 + HN(CH3)2", "ωB97M-V": -24.7, "PW6B95-D3(BJ)": -25.1, "PBE0-D3(BJ)": -22.8, "r²SCAN-D4": -23.5}, {"member": "Ti(N(CH3)2)3Cp + N2H4 → Ti(N(CH3)2)2(NH2NH)Cp + HN(CH3)2 (Cp is cyclopentadienyl, C5H5)", "ωB97M-V": -9.2, "PW6B95-D3(BJ)": -10.6, "PBE0-D3(BJ)": -7.8, "r²SCAN-D4": -11.9}, {"member": "Ti(N(CH3)2)4 + N2H4 → Ti(N(CH3)2)3(NH2NH) + HN(CH3)2", "ωB97M-V": -12.6, "PW6B95-D3(BJ)": -12.2, "PBE0-D3(BJ)": -10.0, "r²SCAN-D4": -12.3}, {"member": "V(N(CH3)2)4 + N2H4 → V(N(CH3)2)3(NH2NH) + HN(CH3)2", "note": "Its own record has doubts.", "ωB97M-V": 0.9, "PW6B95-D3(BJ)": 1.4, "PBE0-D3(BJ)": 4.9, "r²SCAN-D4": 0.7}, {"member": "W((CH3)3CN)2(N(CH3)2)2 + N2H4 → W((CH3)3CN)2(N(CH3)2)(NH2NH) + HN(CH3)2", "ωB97M-V": 3.7, "PW6B95-D3(BJ)": 3.9, "PBE0-D3(BJ)": 3.5, "r²SCAN-D4": 0.3}, {"member": "Zr(N(CH3)2)4 + N2H4 → Zr(N(CH3)2)3(NH2NH) + HN(CH3)2", "note": "Its own record has doubts.", "ωB97M-V": -29.2, "PW6B95-D3(BJ)": -27.3, "PBE0-D3(BJ)": -24.1, "r²SCAN-D4": -26.4}], "agreement": {"margin": 4.0, "all methods": {"on_each_member's_sign": {"agree": 11, "disagree": 0, "too_close_to_tell": 10}, "on_each_pair's_order": {"agree": 136, "disagree": 0, "too_close_to_tell": 74}}, "PW6B95-D3(BJ) against ωB97M-V": {"on_each_member's_sign": {"agree": 11, "disagree": 0, "too_close_to_tell": 10}, "on_each_pair's_order": {"agree": 153, "disagree": 0, "too_close_to_tell": 57}, "mean_difference": 0.743, "mean_absolute_difference_as_percent_of_the_mean_size": 9.8, "mean_absolute_difference_in_changes_between_members_as_percent_of_their_mean_size": 11.0}, "PBE0-D3(BJ) against ωB97M-V": {"on_each_member's_sign": {"agree": 11, "disagree": 0, "too_close_to_tell": 10}, "on_each_pair's_order": {"agree": 141, "disagree": 0, "too_close_to_tell": 69}, "mean_difference": 1.92, "mean_absolute_difference_as_percent_of_the_mean_size": 14.9, "mean_absolute_difference_in_changes_between_members_as_percent_of_their_mean_size": 14.2}, "r²SCAN-D4 against ωB97M-V": {"on_each_member's_sign": {"agree": 11, "disagree": 0, "too_close_to_tell": 10}, "on_each_pair's_order": {"agree": 142, "disagree": 0, "too_close_to_tell": 68}, "mean_difference": -0.552, "mean_absolute_difference_as_percent_of_the_mean_size": 13.1, "mean_absolute_difference_in_changes_between_members_as_percent_of_their_mean_size": 14.1}}}, {"quantity": "the enthalpy of the fastest path's highest saddle over the free reactants at 298 K, in kJ/mol", "methods_and_checks": ["Single points in def2-TZVPD in PySCF, on ωB97X-D3(BJ) structures (or in a few cases ωB97X-V's) that the learned potential OrbMol-v2 proposed, with harmonic thermal terms. Each is one reaction of free molecules in the gas, which was listed by rule, and the pair may react faster in another way. Against measurements on small molecules, ωB97M-V missed three of our five marks. Its reaction enthalpies are off by 7 kJ/mol on average (8%) in 27 cases with no transition metal, which passed, and by 20 (24%) in 14 with one, which missed. Its 16 rates of abstraction are off threefold on average, which passed. Its 12 other rates are off twentyfold, and their changes between like cases by 106%, which missed. The worst are its only two of transition metals: Ti(NMe2)4 with NH3 is ten million times too slow, for no known reason, and Fe(CO)4 with H2, which changes spin, 20,000 times too fast. Its 20 activation energies are off by 7 kJ/mol (42%), which missed. In that order CCSD(T), which lacks that Ti case, is off by 6%, 16%, elevenfold, eightfold and 21%. Four more cases have no calculated rate. Nearly all the rates are of silanes and germanes, and none is of Mo, W, Ru, Rh or Ir, nor of an exchange between centres, a silylation, an addition to an oxo or a transfer of O."], "members": [{"member": "Al(N(CH3)2)3 + N2H4 → Al(N(CH3)2)2(NH2NH) + HN(CH3)2", "note": "Its own record has doubts.", "ωB97M-V": -24.4, "PW6B95-D3(BJ)": -20.4, "PBE0-D3(BJ)": -35.9, "r²SCAN-D4": -38.6}, {"member": "Hf(N(CH3)2)3Cp + N2H4 → Hf(N(CH3)2)2(NH2NH)Cp + HN(CH3)2 (Cp is cyclopentadienyl, C5H5)", "ωB97M-V": 9.5, "PW6B95-D3(BJ)": 12.1, "PBE0-D3(BJ)": 12.0, "r²SCAN-D4": 6.0}, {"member": "Hf(N(CH3)2)4 + N2H4 → Hf(N(CH3)2)3(NH2NH) + HN(CH3)2", "note": "Its own record has doubts.", "ωB97M-V": -26.0, "PW6B95-D3(BJ)": -20.0, "PBE0-D3(BJ)": -23.6, "r²SCAN-D4": -31.2}, {"member": "Mo((CH3)3CN)2(N(CH3)2)2 + N2H4 → Mo((CH3)3CN)2(N(CH3)2)(NH2NH) + HN(CH3)2", "ωB97M-V": 37.4, "PW6B95-D3(BJ)": 41.5, "PBE0-D3(BJ)": 32.5, "r²SCAN-D4": 29.8}, {"member": "Mo(N(CH3)2)4 + N2H4 → Mo(N(CH3)2)3(NH2NH) + HN(CH3)2", "ωB97M-V": 40.5, "PW6B95-D3(BJ)": 44.3, "PBE0-D3(BJ)": 40.7, "r²SCAN-D4": 34.2}, {"member": "Nb((CH3)3CN)(N(CH3)2)3 + N2H4 → Nb((CH3)3CN)(N(CH3)2)2(NH2NH) + HN(CH3)2", "ωB97M-V": 8.1, "PW6B95-D3(BJ)": 11.4, "PBE0-D3(BJ)": 6.1, "r²SCAN-D4": 0.0}, {"member": "Nb(N(CH3)2)5 + N2H4 → Nb(N(CH3)2)4(NH2NH) + HN(CH3)2", "ωB97M-V": 28.2, "PW6B95-D3(BJ)": 30.2, "PBE0-D3(BJ)": 29.7, "r²SCAN-D4": 21.4}, {"member": "Sb(N(CH3)2)3 + N2H4 → Sb(N(CH3)2)2(NH2NH) + HN(CH3)2", "note": "Its own record has doubts.", "ωB97M-V": 61.6, "PW6B95-D3(BJ)": 61.0, "PBE0-D3(BJ)": 51.0, "r²SCAN-D4": 43.5}, {"member": "Sc(N(CH3)2)3 + N2H4 → Sc(N(CH3)2)2(NH2NH) + HN(CH3)2", "note": "Its own record has doubts.", "ωB97M-V": -75.2, "PW6B95-D3(BJ)": -70.1, "PBE0-D3(BJ)": -80.0, "r²SCAN-D4": -87.1}, {"member": "Si(CH3)3(N(CH3)2) + N2H4 → Si(CH3)3(NHNH2) + HN(CH3)2", "ωB97M-V": 122.8, "PW6B95-D3(BJ)": 124.6, "PBE0-D3(BJ)": 115.5, "r²SCAN-D4": 111.0}, {"member": "SiH(N(CH3)2)3 + N2H4 → SiH(N(CH3)2)2(NHNH2) + HN(CH3)2", "ωB97M-V": 104.3, "PW6B95-D3(BJ)": 102.5, "PBE0-D3(BJ)": 93.8, "r²SCAN-D4": 88.9}, {"member": "SiH3N(CH3)2 + N2H4 → SiH3NHNH2 + HN(CH3)2", "ωB97M-V": 92.5, "PW6B95-D3(BJ)": 94.9, "PBE0-D3(BJ)": 80.5, "r²SCAN-D4": 77.1}, {"member": "Sn(N(CH3)2)4 + N2H4 → Sn(N(CH3)2)3(NH2NH) + HN(CH3)2", "ωB97M-V": 31.0, "PW6B95-D3(BJ)": 32.9, "PBE0-D3(BJ)": 21.4, "r²SCAN-D4": 11.9}, {"member": "Ta((CH3)3CN)(N(CH3)2)3 + N2H4 → Ta((CH3)3CN)(N(CH3)2)2(NH2NH) + HN(CH3)2", "ωB97M-V": 3.5, "PW6B95-D3(BJ)": 6.9, "PBE0-D3(BJ)": 2.0, "r²SCAN-D4": -3.7}, {"member": "Ta(N(CH3)2)5 + N2H4 → Ta(N(CH3)2)4(NH2NH) + HN(CH3)2", "ωB97M-V": 17.6, "PW6B95-D3(BJ)": 22.9, "PBE0-D3(BJ)": 18.0, "r²SCAN-D4": 10.9}, {"member": "Ti(N(CH3)2)2Cl2 + N2H4 → Ti(N(CH3)2)(NH2NH)Cl2 + HN(CH3)2", "ωB97M-V": 19.6, "PW6B95-D3(BJ)": 19.7, "PBE0-D3(BJ)": 15.2, "r²SCAN-D4": 12.0}, {"member": "Ti(N(CH3)2)3Cp + N2H4 → Ti(N(CH3)2)2(NH2NH)Cp + HN(CH3)2 (Cp is cyclopentadienyl, C5H5)", "ωB97M-V": 65.4, "PW6B95-D3(BJ)": 62.7, "PBE0-D3(BJ)": 61.6, "r²SCAN-D4": 52.9}, {"member": "Ti(N(CH3)2)4 + N2H4 → Ti(N(CH3)2)3(NH2NH) + HN(CH3)2", "ωB97M-V": 30.2, "PW6B95-D3(BJ)": 30.8, "PBE0-D3(BJ)": 27.8, "r²SCAN-D4": 19.0}, {"member": "V(N(CH3)2)4 + N2H4 → V(N(CH3)2)3(NH2NH) + HN(CH3)2", "note": "Its own record has doubts.", "ωB97M-V": 57.9, "PW6B95-D3(BJ)": 60.3, "PBE0-D3(BJ)": 55.1, "r²SCAN-D4": 49.0}, {"member": "W((CH3)3CN)2(N(CH3)2)2 + N2H4 → W((CH3)3CN)2(N(CH3)2)(NH2NH) + HN(CH3)2", "ωB97M-V": 32.9, "PW6B95-D3(BJ)": 36.9, "PBE0-D3(BJ)": 28.3, "r²SCAN-D4": 25.3}, {"member": "Zr(N(CH3)2)4 + N2H4 → Zr(N(CH3)2)3(NH2NH) + HN(CH3)2", "note": "Its own record has doubts.", "ωB97M-V": -22.0, "PW6B95-D3(BJ)": -16.7, "PBE0-D3(BJ)": -20.3, "r²SCAN-D4": -25.6}], "agreement": {"margin": 4.0, "all methods": {"on_each_member's_sign": {"agree": 19, "disagree": 0, "too_close_to_tell": 2}, "on_each_pair's_order": {"agree": 190, "disagree": 0, "too_close_to_tell": 20}}, "PW6B95-D3(BJ) against ωB97M-V": {"on_each_member's_sign": {"agree": 20, "disagree": 0, "too_close_to_tell": 1}, "on_each_pair's_order": {"agree": 196, "disagree": 0, "too_close_to_tell": 14}, "mean_difference": 2.52, "mean_absolute_difference_as_percent_of_the_mean_size": 6.9, "mean_absolute_difference_in_changes_between_members_as_percent_of_their_mean_size": 5.1}, "PBE0-D3(BJ) against ωB97M-V": {"on_each_member's_sign": {"agree": 20, "disagree": 0, "too_close_to_tell": 1}, "on_each_pair's_order": {"agree": 193, "disagree": 0, "too_close_to_tell": 17}, "mean_difference": -4.0, "mean_absolute_difference_as_percent_of_the_mean_size": 11.1, "mean_absolute_difference_in_changes_between_members_as_percent_of_their_mean_size": 10.5}, "r²SCAN-D4 against ωB97M-V": {"on_each_member's_sign": {"agree": 19, "disagree": 0, "too_close_to_tell": 2}, "on_each_pair's_order": {"agree": 192, "disagree": 0, "too_close_to_tell": 18}, "mean_difference": -9.94, "mean_absolute_difference_as_percent_of_the_mean_size": 22.9, "mean_absolute_difference_in_changes_between_members_as_percent_of_their_mean_size": 9.9}}}]}